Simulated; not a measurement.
{"series": "Adsorption of chlorinating gases on bare β-Ga₂O₃(010)", "what_changes": "the gas", "about": "These values are gathered from the members' own records, and the series may have further members that aren't given here. A pair of members is compared in the methods that have both. The methods disagree on it if two put it in opposite orders, each by more than any stated margin, and it's otherwise too close to tell if one is within that margin. Signs are counted likewise. A percentage is null where the mean size is within the margin. Agreement between methods doesn't show that they're right.", "quantities": [{"quantity": "adsorption energy, in eV", "methods_and_checks": ["Plane-wave PAW DFT, with one adsorbate in a periodic slab's cell. A learned potential proposed the poses, r²SCAN+rVV10 relaxed the best, and the other functionals took its lowest structure, which they relaxed again on metals and left as it was elsewhere, so another form may be lower in them. Each value is for the lowest structure found in which the adsorbate stays whole, counted from the clean slab and the free adsorbate, and is negative for binding. A member that reacted in every start, or in effect in its lowest structure, is missing. Reactions weren't searched for and no barrier was calculated, so a member with no remark on a lower product may be only metastable too. Members can also differ in their cell, as each one's coverage shows, and unlike surfaces in their slab's thickness and in how fully they're ended."], "members": [{"member": "HCl", "note": "0.7 per nm²; Cl partly bonded to the surface's Ga at 2.72 Å; counted from a metastable form of the clean slab; the search also met a lower product of a reaction, at -2.92 eV in r²SCAN+rVV10; its class is unchecked against measurements", "r²SCAN+rVV10": -0.39, "rev-vdW-DF2": -0.29, "RPBE-D3": -0.21, "HSE06-D3": -0.33, "ωB97M-V": -0.35}, {"member": "Cl2", "note": "0.7 per nm²; Cl bonded to the surface's Ga at 2.46 Å; counted from a metastable form of the clean slab; the search also met a lower product of a reaction, at -1.99 eV in r²SCAN+rVV10; its class is unchecked against measurements", "r²SCAN+rVV10": -0.88, "rev-vdW-DF2": -0.77, "RPBE-D3": -0.63, "HSE06-D3": -0.72, "ωB97M-V": -0.56}, {"member": "BCl3", "note": "0.7 per nm²; B bonded to the surface's O at 1.40 Å; counted from a metastable form of the clean slab; the search also met a lower product of a reaction, at -4.15 eV in r²SCAN+rVV10; its class is unchecked against measurements", "r²SCAN+rVV10": -2.47, "rev-vdW-DF2": -2.08, "RPBE-D3": -1.67, "HSE06-D3": -2.47, "ωB97M-V": -2.47}], "agreement": {"margin": 0.05, "all methods": {"on_each_member's_sign": {"agree": 3, "disagree": 0}, "on_each_pair's_order": {"agree": 3, "disagree": 0}}, "rev-vdW-DF2 against r²SCAN+rVV10": {"on_each_member's_sign": {"agree": 3, "disagree": 0}, "on_each_pair's_order": {"agree": 3, "disagree": 0}, "mean_difference": 0.2, "mean_absolute_difference_as_percent_of_the_mean_size": 16.0, "mean_absolute_difference_in_changes_between_members_as_percent_of_their_mean_size": 13.9}, "RPBE-D3 against r²SCAN+rVV10": {"on_each_member's_sign": {"agree": 3, "disagree": 0}, "on_each_pair's_order": {"agree": 3, "disagree": 0}, "mean_difference": 0.41, "mean_absolute_difference_as_percent_of_the_mean_size": 32.9, "mean_absolute_difference_in_changes_between_members_as_percent_of_their_mean_size": 29.8}, "HSE06-D3 against r²SCAN+rVV10": {"on_each_member's_sign": {"agree": 3, "disagree": 0}, "on_each_pair's_order": {"agree": 3, "disagree": 0}, "mean_difference": 0.0733, "mean_absolute_difference_as_percent_of_the_mean_size": 5.9, "mean_absolute_difference_in_changes_between_members_as_percent_of_their_mean_size": 7.7}, "ωB97M-V against r²SCAN+rVV10": {"on_each_member's_sign": {"agree": 3, "disagree": 0}, "on_each_pair's_order": {"agree": 3, "disagree": 0}, "mean_difference": 0.12, "mean_absolute_difference_as_percent_of_the_mean_size": 9.6, "mean_absolute_difference_in_changes_between_members_as_percent_of_their_mean_size": 15.4}}}]}